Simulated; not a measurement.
{"reaction": "TaCl5 + Si2H6 → TaHCl4 + SiH3SiH2Cl", "what": "Exchange of ligands in the gas: Cl on Ta changes places with H on the Si of Si2H6.", "about": "One reaction of two uncharged molecules in the gas. The first is a precursor for atomic layer or chemical vapour deposition, a fragment of one or the product of its earlier exchanges, and the other a co-reactant, etchant, by-product or radical that it may meet. Such reactions run where doses overlap, and are only analogues of those on a surface. The reaction was listed by rule, so the same pair may react faster in another way, and its molecules may never have been made. Each is taken as a monomer, though some, such as BH3 and many of Al's, dimerise. Formulas show which atoms are joined, and no multiple bonds.", "method": {"program": "PySCF 2.15.1, in Gaussian basis sets with density fitting. Elements beyond Kr have scalar-relativistic core potentials, and lighter ones no relativity.", "search": "The learned potential OrbMol-v2 searched each molecule's shapes, conformers and spins. It sought the path from random guesses with the bonds half made, and by drawing the free molecules together, and followed each saddle down on both sides. Isomers of one complex are taken to interconvert freely.", "structures": "The lowest few forms of each molecule and the lowest path's saddles were relaxed in ωB97X-D3(BJ), in def2-TZVP with def2-SVP on C and H. So were that path's intermediates, and the reactants' complex and the deepest one where the potential binds them by over 34 kJ/mol, in one whole spin. That functional also gave the harmonic vibrations (by finite differences), the dipoles, the Mayer bond orders and the Hirshfeld charges, whose free atoms are spherical, spin-restricted Hartree–Fock ones.", "energies": "Single points on those structures in def2-TZVPD, with no counterpoise correction. ωB97M-V is the main method, and each molecule has the spin that is lowest in it. Open shells are unrestricted, and so is a singlet saddle, pair's complex or molecule with a partly filled d shell, where ωB97X-D3(BJ) finds that lower. Those states were tested for stability only in that functional, from which the others start. The d⁰ molecules of Cr, Ru and Os were tested too, unless a doubt says otherwise, but are taken as open shells only where all four functionals prefer that by 8 kJ/mol or more, since exact exchange favours it. Other singlet molecules are restricted and untested. r²SCAN has no exact exchange, and usually puts barriers too low. Spin–orbit coupling is left out, but for the levels of free O, OH and halogen atoms, which are from separate first-order PBE0 runs in our DFT code.", "CCSD(T)": "On restricted Hartree–Fock orbitals with a frozen core, in def2-TZVPP, plus MP2's change on going to def2-QZVPP. It isn't extrapolated to a complete basis. Transition metals' outer s and p shells, and the d shells of Ga to Br and In to I, are correlated in these valence bases with no counterpoise correction, which overbinds their saddles and complexes (by up to 26 kJ/mol, or 39%, in a few tests in MP2).", "thermal_terms": "Ideal gases at 1 bar, of rigid rotors with unscaled harmonic vibrations, each in one conformer. The entropy of modes under about 100 cm⁻¹ is damped by Grimme's formula. All the methods share these terms.", "rates": "Transition-state theory from the free reactants over each saddle, with Eckart's tunnelling. That is in series with their meeting, as hard spheres 5 Å across, and with the products' parting, by detailed balance with such a meeting (or for a single product, with its falling apart at kT/h). They're forward rates, in the limit of high pressure, with any complex in a steady state. An error of 10 kJ/mol changes one eightfold at 300 °C. The shared entropies' error can be tenfold too, and isn't in the spread."}, "known_errors": ["Against measurements on small molecules, ωB97M-V missed three of our five marks. Its reaction enthalpies are off by 7 kJ/mol on average (8%) in 27 cases with no transition metal, which passed, and by 20 (24%) in 14 with one, which missed. Its 16 rates of abstraction are off threefold on average, which passed. Its 12 other rates are off twentyfold, and their changes between like cases by 106%, which missed. The worst are its only two of transition metals: Ti(NMe2)4 with NH3 is ten million times too slow, for no known reason, and Fe(CO)4 with H2, which changes spin, 20,000 times too fast. Its 20 activation energies are off by 7 kJ/mol (42%), which missed. In that order CCSD(T), which lacks that Ti case, is off by 6%, 16%, elevenfold, eightfold and 21%. Four more cases have no calculated rate. Nearly all the rates are of silanes and germanes, and none is of Mo, W, Ru, Rh or Ir, nor of an exchange between centres, a silylation, an addition to an oxo or a transfer of O.", "In 47 random cases with a rate, most of them small, a separate search from other random starts gave one over ten times higher in 1 (2%), by 300,000 times, and over ten times lower in 2.", "DFT refines only the potential's lowest saddle for a stage, unless that fails. "], "molecules": {"TaCl5": {"spin": "singlet", "reacting_bonds": ["Ta–Cl 2.27 Å, order 1.22"], "charges_e": ["Ta +0.61"], "dipole_D": 0.0, "symmetry_number": 6}, "Si2H6": {"spin": "singlet", "reacting_bonds": ["Si–H 1.49 Å, order 0.95"], "charges_e": ["Si +0.20"], "dipole_D": 0.0, "symmetry_number": 6}, "TaHCl4": {"spin": "singlet", "reacting_bonds": ["Ta–H 1.73 Å, order 0.96"], "charges_e": ["Ta +0.58"], "dipole_D": 0.38, "symmetry_number": 2}, "SiH3SiH2Cl": {"spin": "singlet", "reacting_bonds": ["Si–Cl 2.06 Å, order 1.11"], "charges_e": ["Si +0.25"], "dipole_D": 1.44, "symmetry_number": 1}}, "reaction_enthalpy_at_298_K_kJ_mol": {"ωB97M-V": 30.5, "PW6B95-D3(BJ)": 38.3, "PBE0-D3(BJ)": 35.7, "r²SCAN-D4": 42.5, "CCSD(T)": 36.7, "range": "12.0 kJ/mol, 33% of their mean size", "signs": "agree"}, "of_which_zero_point_kJ_mol": 2.2, "reaction_entropy_at_298_K_J_mol_K": 30.2, "ωB97M-V_reaction_free_energy_at_1_bar_kJ_mol": {"100 °C": 19.3, "200 °C": 16.3, "300 °C": 13.4, "400 °C": 10.5}, "paths": [{"whole_spin": "singlet", "tries": 192, "path": "The lowest found. A lower one may exist.", "stages": [{"saddle_between": "the reactants' complex and the products' complex, by descents in DFT", "imaginary_mode_cm-1": "160i", "enthalpy_over_the_free_reactants_at_298_K_kJ_mol": {"ωB97M-V": 72.2, "PW6B95-D3(BJ)": 67.7, "PBE0-D3(BJ)": 67.0, "r²SCAN-D4": 76.5, "CCSD(T)": 75.2, "range": "9.5 kJ/mol, 13% of their mean size", "signs": "agree"}, "of_which_zero_point_kJ_mol": 5.6, "entropy_at_298_K_J_mol_K": -158.6, "parting": ["Ta–Cl 2.56 Å, order 0.51", "Si–H 1.79 Å, order 0.32"], "forming": ["Ta–H 1.81 Å, order 0.58", "Si–Cl 2.30 Å, order 0.67"], "other_bonds_between_the_two": ["Ta–Si 3.22 Å, order 0.17"], "charge_on_the_first_reactants_atoms_e": 0.02, "structure_Å": "Ta 0.00 0.00 0.00; Cl 0.01 -1.17 2.00; Cl 0.66 2.04 0.78; Cl 1.89 -1.03 -0.70; Cl -0.63 0.59 -2.13; Cl -2.31 0.80 0.74; Si -2.84 -1.43 0.50; H -3.55 -1.35 -0.80; H -2.21 -2.76 0.66; H -1.28 -1.23 -0.35; Si -4.25 -1.26 2.35; H -5.18 -0.11 2.21; H -5.03 -2.52 2.50; H -3.41 -1.06 3.57"}]}], "rates": {"°C": [100, 200, 300, 400], "log10_rate_constant_cm3_per_molecule_and_s": {"ωB97M-V": [-24.9, -22.6, -21.1, -20.0], "PW6B95-D3(BJ)": [-24.2, -22.1, -20.7, -19.7], "PBE0-D3(BJ)": [-24.1, -22.0, -20.6, -19.6], "r²SCAN-D4": [-25.5, -23.1, -21.5, -20.4], "CCSD(T)": [-25.3, -22.9, -21.4, -20.3], "range": [1.4, 1.1, 0.9, 0.8]}, "ωB97M-V_log10_chance_per_collision": [-15.4, -13.1, -11.7, -10.7], "ωB97M-V_limited_at_300_°C_by": "a saddle", "ωB97M-V_tunnelling_factor_at_the_highest_saddle": [1.0, 1.0, 1.0, 1.0]}, "run_times": ["search over shapes, conformers and spins, with the learned potential OrbMol-v2, 4 runs (6 to 8 atoms): 12 to 27 s each on 4 vCPUs (AMD EPYC, Intel Xeon).", "ωB97X-D3(BJ) relaxations and vibrations, and single points in four functionals, in PySCF, 2 runs (6 atoms): 256 to 623 s each on 8 vCPUs (AMD EPYC, Intel Xeon).", "ωB97X-D3(BJ) relaxations and vibrations, and single points in four functionals, in PySCF, 2 runs (8 atoms): 60 to 114 s each on 4 vCPUs (AMD EPYC, Intel Xeon).", "search for a reaction's path, with the learned potential OrbMol-v2, 2 runs (14 atoms): 327 to 643 s each on 16 vCPUs (AMD EPYC, Intel Xeon).", "ωB97X-D3(BJ) saddle search and vibrations, and single points in four functionals, in PySCF (14 atoms): 2,854 s on 16 vCPUs (AMD EPYC).", "CCSD(T) in a triple-zeta basis, and MP2 in that and a quadruple-zeta one, in PySCF (14 atoms): 5,215 s on 32 vCPUs (AMD EPYC).", "CCSD(T) in a triple-zeta basis, and MP2 in that and a quadruple-zeta one, in PySCF (6 atoms): 460 s on 16 vCPUs (AMD EPYC).", "CCSD(T) in a triple-zeta basis, and MP2 in that and a quadruple-zeta one, in PySCF, 2 runs (8 atoms): 59 to 179 s each on 4 vCPUs (AMD EPYC).", "CCSD(T) in a triple-zeta basis, and MP2 in that and a quadruple-zeta one, in PySCF (6 atoms): 535 s on 8 vCPUs (AMD EPYC)."]}